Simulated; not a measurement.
{"formula": "Mn3Rh5B2", "space_group": "P4/mbm", "property": "Bader charges", "method": {"name": "r²SCAN, with Bader's analysis of the density", "program": "our DFT code", "known_error": "In our tests on over 100 crystals, our DFT code's and VASP's mean charges of an element differed by 0.01 e in the median, and by about 0.3 e at most, in perchlorates, where our DFT code's match a calculation with all the electrons."}, "notes": ["Sites are numbered by element in the order of the structure's list, and are given only where an element's atoms differ by 0.05 e or more.", "A Bader charge is not an oxidation state: in a salt it's usually smaller, and in an alloy it also counts how the atoms share the space.", "Our own script averages the atoms' charges, and gives any maximum of the density on a bond between two like atoms of a non-metal or metalloid to those atoms.", "Electrons between the atoms, as in an electride, count as an atom's unless the density has a maximum there.", "The remaining notes are on the crystal's structure and ground state.", "r²SCAN can give a metal moments that are too large, or that the real one lacks, and can choose the wrong order."], "structure": {"cell": {"a": 9.341, "c": 2.896}, "sites": [["Mn", "2a", 0, 0, 0], ["Mn", "4g", 0.1779, 0.6779, 0], ["Rh", "2c", 0, 0.5, 0.5], ["Rh", "8j", 0.0701, 0.2182, 0.5], ["B", "4g", 0.3738, 0.8738, 0]], "relaxed_in": "r²SCAN", "starting_structure": "a guess, made by putting other elements into another crystal's structure, and relaxing or resizing it with learned potentials"}, "values": {"mean_charges_e": {"Mn": 0.89, "Rh": -0.56, "B": 0.07}, "charges_of_unlike_sites_e": {"Mn1": 0.73, "Mn2": 0.96, "Rh1": -0.4, "Rh2": -0.6}, "mean_basin_volumes_Å3": {"Mn": 10.8, "Rh": 16.1, "B": 6.7}}, "ground_state": {"method": "r²SCAN", "program": "our DFT code", "energy_above_hull_meV_per_atom": 0, "magnetic_order": "antiferromagnetic"}, "run_times": {"this_property": ["Our DFT code, r²SCAN single point with Bader charges (40 atoms, 180 k-points, spin-polarised): 4.8 min on 16 vCPUs (Intel Xeon)."]}}